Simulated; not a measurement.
{"material": "Fm-3m Al(100) on Cmcm Ta₃N₅(023)", "family": "metals on semiconductors and insulators", "design": {"substrate": "Ta3N5", "film": "Al", "fit": 1}, "method": "One abrupt interface between two stoichiometric slabs in vacuum, at 0 K, with the film strained to the substrate. Indices are on the axes of each space group's standard setting. Each crystal was relaxed beforehand in r²SCAN+rVV10 in VASP. The learned potential PET-MAD ranked its faces and endings, and with D3 chose the arrangement, and but for magnetic metals and some other magnets set the film's thinning and inner displacements and each slab's far face, which DFT holds as they are. r²SCAN+rVV10 in our DFT code (PAW, 480 eV, dipole correction) relaxed up to 6 Å on each side of the interface, and the same atoms of each slab alone, for up to three pairs of endings. The values are those of the pair with the highest work of separation less the cost of its two cuts, which is the potential's less what the bare slabs gain in DFT. Band edges are those of the unstrained bulk crystals in HSE06, plus any spin–orbit shift from r²SCAN in VASP, lined up by the atoms' potentials in each slab's middle, and followed to the interface along any field there.", "check_against_measurements": {"summary": "The barriers were compared with published measurements on 249 pairs, whatever face was measured and with a pair's two barriers related by its measured gap, and were 0.45 eV off for electrons and 0.53 for holes (root mean square), with the largest misses on wide gaps. Their differences between two substrates under one metal beat predicting none, though for electrons only narrowly without the gaps of over 5 eV, but those between two metals on one substrate didn't: they were 0.44 eV off against 0.38, though 70% of those measured at 0.2 eV or more had the right sign. The works were compared with those of 62 pairs, mostly from liquid drops on ceramics or glass and then raised by 28% (the median by which the solid metals' calculated surface energies exceed their liquids' measured surface tensions), and were 0.76 J/m² too high on average, most of all on nitrides, SiC and diamond, and their differences were worse than predicting none (1.04 against 0.54 J/m²). The dipole is unchecked. Where two metals' barriers were calculated to differ by 0.65 eV or more, the measured difference was typically a third of that, so a ranking of metals is the calculation's, and may not hold in real contacts. The 25 electron barriers that were calculated at 0.6 eV or less, with 1.5 eV or more for holes, were 0.5 eV too low on average. About a fifth of the library was added after this comparison: most of its magnets, ordered alloys and semimetals, every crystal of over 24 atoms, and those with Pr, Nd or a noble gas. Eleven electron barriers with those metals, seven of them Cr's, were then 0.77 eV off, or 0.43 without Cr on BN, which was 2.2 eV too low. Three more were stopped unfinished.", "properties": {"electron barrier": {"bar": "missed, with an error in a change of substrate of 0.63 eV, against a bar of 0.40 and 1.31 for predicting no change", "least_change_taken_as_resolved": "0.65 eV"}, "hole barrier": {"bar": "missed, with an error in a change of substrate of 0.80 eV, against a bar of 0.40 and 1.71 for predicting no change", "least_change_taken_as_resolved": "0.8 eV"}}, "failed": {"a barrier's change between two metals on one substrate": "an error of 0.44 eV, against a bar of 0.40 and 0.38 for predicting no change", "work of separation": "an error in a change of 1.04 J/m², against a bar of 0.45 and 0.54 for predicting no change"}}, "warnings": ["Nothing tests how far the two crystals would react in time, or whether this interface could be grown. Other faces, endings or oxygen contents can give very different values."], "caution": "Some of these results are doubtful; see the notes after them.", "substrate": {"formula": "Ta3N5", "space_group": "Cmcm", "lattice_lengths_A": [3.874, 10.24, 10.272], "face": "(023)", "cells_in_the_ending": 1, "outer_planes_before_relaxing": "N, N₂ at 0.6 Å, Ta₂N₂ at 0.9 Å, Ta₂ at 1.3 Å (the cut goes through a plane of N₂, and leaves it partly filled, with N)", "on_the_relaxed_bare_face": "each element's outermost atom lies at a depth of 0.0 Å for N and 0.9 Å for Ta", "hse06_gap_eV": 2.24, "r2scan_rvv10_gap_without_spin_orbit_coupling_eV": 1.58, "spin_orbit_coupling_included": true, "bare_ionisation_energy_eV": 6.72, "bare_electron_affinity_eV": 4.48}, "film": {"formula": "Al", "space_group": "Fm-3m", "lattice_lengths_A": [3.978, 3.978, 3.978], "face": "(100)", "cells_in_the_ending": 1, "outer_planes_before_relaxing": "Al, Al at 2.0 Å", "note": "The lattice lengths are the unstrained crystal's, and the bare levels the strained film's.", "bare_work_function_eV": 4.31}, "fit": "9 cells of Al(100) on 1 of Ta₃N₅(023), with [001] along [100], in 71.6 Å² and 182 atoms; the film is strained by +3.2% and −2.6% in the plane and +0.0% along its normal", "values": {"electron_barrier_eV": 0.15, "hole_barrier_eV": 2.09, "work_of_separation_J_per_m2": 1.48, "shortest_distance_across_A": 1.82, "interface_dipole_eV": -0.32}, "standard_errors": {"electron_barrier_eV": 0.2, "hole_barrier_eV": 0.2, "interface_dipole_eV": 0.2}, "definitions": {"electron_barrier_eV": "The substrate's conduction edge less the Fermi level.", "hole_barrier_eV": "The Fermi level less the substrate's valence edge.", "work_of_separation_J_per_m2": "The energy to part the interface into two relaxed slabs, with the film still strained.", "shortest_distance_across_A": "The shortest distance between an atom of the substrate and one of the film.", "interface_dipole_eV": "How far joining raises the film's levels against the substrate's, from where a common vacuum level puts them.", "standard_errors": "Rough allowances for tied endings, a field in a slab, charge in r²SCAN's bands or a semimetal's gap on the k-mesh. They aren't statistical, and leave out the method's own error."}, "search": ["the learned potential PET-MAD, with D3's dispersion, relaxed 32 placings, and has a work of separation of 1.60 J/m² for this one", "Ta₃N₅ ends, before relaxing and in one cell of its face, in N, N₂ at 0.6 Å, Ta₂N₂ at 0.9 Å, Ta₂ at 1.3 Å (the cut goes through a plane of N₂, and leaves it partly filled, with N)"], "other_endings": [], "bonding": "shortest distance across 1.82 Å (Al–N, the film's atom first); contacts within 1.17 times their covalent radii and 0.7 Å of both atoms' shortest: Al–N 7.0 per nm² at 1.82–1.97 Å, Al–Ta 5.6 per nm² at 3.11–3.39 Å", "structure": {"cell_A": [[3.874, 0.0, 0.0], [1.937, 18.479, 0.0], [0.0, 0.0, 48.0]], "symbols": "N N N N Ta N Ta Ta Ta Ta N Ta N N N N N N N N Ta N Ta Ta Ta Ta N Ta N N N N N N N N Ta N Ta Ta Ta Ta N Ta N N N N N N N N Ta N Ta Ta Ta Ta N Ta N N N N N N N N Ta N Ta Ta Ta Ta N Ta N N N N N N N N Ta N Ta Ta Ta Ta N Ta N N N N N N N N Ta N Ta Ta Ta Ta N Ta N N N N N N N N Ta N Ta Ta Ta Ta N Ta N N N N Al Al Al Al Al Al Al Al Al Al Al Al Al Al Al Al Al Al Al Al Al Al Al Al Al Al Al Al Al Al Al Al Al Al Al Al Al Al Al Al Al Al Al Al Al Al Al Al Al Al Al Al Al Al", "substrate_atoms": 128, "positions_from_the_learned_potential_A": [[1.94, 7.42, 7.03], [1.93, 10.81, 7.52], [3.87, 13.35, 7.52], [3.87, 4.98, 7.78], [3.87, 11.43, 7.93], [3.87, 17.24, 7.82], [1.93, 5.81, 8.03], [3.87, 15.05, 8.31], [1.94, 17.67, 8.44], [1.94, 8.79, 8.34], [1.93, 15.5, 8.64], [3.87, 3.26, 8.88], [3.87, 9.27, 8.77], [3.87, 1.18, 8.85], [1.94, 3.7, 9.18], [1.94, 6.91, 9.59], [3.87, 11.75, 9.86], [3.87, 14.88, 10.35], [1.94, 17.47, 10.41], [1.93, 9.4, 10.71], [1.94, 15.39, 10.76], [3.87, 3.14, 10.88], [3.87, 9.87, 10.8], [3.88, 0.86, 10.95], [1.94, 3.56, 11.31], [3.88, 12.82, 11.45], [1.94, 1.24, 11.42], [1.94, 7.46, 11.48], [1.94, 13.48, 11.59], [1.94, 5.39, 11.82], [3.87, 7.99, 11.91], [3.87, 11.14, 12.42], [1.94, 15.96, 12.69], [3.87, 0.64, 13.19], [1.94, 3.23, 13.31], [3.87, 13.62, 13.52], [1.94, 1.21, 13.57], [1.94, 7.35, 13.68], [1.94, 14.2, 13.73], [1.94, 5.1, 13.83], [3.87, 7.77, 14.13], [1.94, 17.16, 14.23], [3.87, 5.52, 14.28], [3.87, 11.67, 14.39], [3.87, 17.73, 14.44], [3.87, 9.65, 14.65], [1.94, 12.23, 14.77], [1.94, 15.4, 15.26], [1.94, 1.73, 15.54], [1.94, 4.9, 16.04], [3.87, 7.48, 16.15], [1.94, 17.88, 16.36], [3.87, 5.46, 16.42], [3.87, 11.61, 16.53], [3.87, 18.45, 16.58], [3.87, 9.36, 16.68], [1.94, 12.03, 16.98], [1.94, 2.93, 17.07], [1.94, 9.78, 17.12], [1.94, 15.92, 17.24], [3.87, 3.51, 17.29], [1.94, 13.9, 17.5], [3.87, 16.49, 17.61], [1.94, 1.17, 18.11], [3.87, 5.99, 18.39], [3.87, 9.15, 18.89], [1.94, 11.74, 19.0], [1.94, 3.66, 19.21], [1.94, 9.72, 19.26], [1.94, 15.87, 19.38], [3.87, 4.23, 19.42], [1.94, 13.62, 19.52], [3.87, 16.28, 19.82], [3.87, 7.19, 19.92], [3.87, 14.03, 19.97], [1.94, 1.7, 20.08], [1.94, 7.76, 20.13], [3.87, 18.16, 20.35], [3.87, 2.27, 20.46], [3.87, 5.43, 20.96], [1.94, 10.25, 21.23], [1.94, 13.41, 21.73], [3.87, 16.0, 21.85], [3.87, 7.91, 22.06], [3.87, 13.97, 22.11], [1.94, 1.64, 22.22], [1.94, 8.49, 22.27], [3.87, 17.87, 22.37], [3.87, 2.06, 22.67], [1.94, 11.45, 22.77], [1.94, 18.29, 22.82], [3.87, 5.96, 22.93], [3.87, 12.02, 22.98], [3.87, 3.94, 23.19], [1.94, 6.52, 23.3], [1.94, 9.69, 23.8], [3.88, 14.52, 24.11], [3.88, 17.65, 24.59], [3.88, 1.76, 24.7], [1.94, 12.17, 24.93], [1.94, 18.21, 24.91], [3.88, 5.89, 25.1], [3.88, 12.75, 25.04], [3.88, 3.63, 25.18], [1.94, 6.32, 25.52], [3.88, 15.74, 25.63], [1.94, 4.01, 25.68], [1.94, 10.24, 25.77], [1.94, 16.29, 25.86], [1.94, 8.16, 26.11], [3.88, 10.78, 26.21], [3.88, 13.92, 26.64], [3.87, 0.27, 26.92], [3.88, 3.4, 27.39], [1.94, 5.97, 27.62], [3.88, 16.4, 27.78], [1.94, 4.0, 27.7], [1.94, 10.12, 27.87], [1.94, 16.95, 28.0], [1.94, 7.92, 28.12], [3.88, 10.55, 28.32], [3.88, 1.48, 28.37], [3.88, 8.37, 28.67], [3.88, 14.29, 28.52], [1.94, 2.12, 28.84], [3.88, 12.38, 29.01], [1.94, 14.84, 28.97], [1.94, 18.25, 29.45], [1.95, 12.49, 40.97], [3.88, 12.49, 38.94], [1.94, 12.49, 36.93], [3.88, 12.46, 34.89], [1.94, 12.46, 32.83], [3.88, 12.36, 30.91], [3.88, 14.55, 40.97], [1.95, 14.55, 38.94], [3.88, 14.55, 36.93], [1.94, 14.51, 34.92], [3.88, 14.46, 32.93], [1.94, 14.67, 30.91], [1.95, 0.17, 40.97], [3.88, 0.17, 38.94], [1.94, 0.17, 36.93], [3.88, 0.2, 34.95], [1.94, 0.23, 33.01], [3.88, 0.15, 31.24], [1.95, 16.6, 40.97], [3.88, 16.6, 38.94], [1.94, 16.6, 36.93], [3.88, 16.59, 34.97], [1.94, 16.56, 33.07], [3.88, 16.56, 31.25], [1.95, 4.28, 40.97], [3.88, 4.28, 38.94], [1.94, 4.28, 36.93], [3.88, 4.31, 34.92], [1.94, 4.34, 32.9], [3.87, 4.39, 30.9], [3.88, 2.23, 40.97], [1.95, 2.23, 38.94], [3.88, 2.23, 36.93], [1.94, 2.28, 34.88], [3.88, 2.32, 32.85], [1.94, 2.43, 30.78], [1.95, 8.39, 40.97], [3.88, 8.39, 38.94], [1.94, 8.39, 36.93], [3.88, 8.37, 34.88], [1.94, 8.35, 32.86], [3.88, 8.34, 30.63], [3.88, 6.33, 40.97], [1.95, 6.33, 38.94], [3.88, 6.33, 36.93], [1.94, 6.34, 34.91], [3.88, 6.37, 32.85], [1.94, 6.35, 30.86], [3.88, 10.44, 40.97], [1.95, 10.44, 38.94], [3.88, 10.44, 36.93], [1.94, 10.43, 34.94], [3.88, 10.39, 32.95], [1.94, 10.33, 31.02]], "relaxed_positions_A": [[1.94, 7.42, 7.03], [1.93, 10.81, 7.52], [3.87, 13.35, 7.52], [3.87, 4.98, 7.78], [3.87, 11.43, 7.93], [3.87, 17.24, 7.82], [1.93, 5.81, 8.03], [3.87, 15.05, 8.31], [1.94, 17.67, 8.44], [1.94, 8.79, 8.34], [1.93, 15.5, 8.64], [3.87, 3.26, 8.88], [3.87, 9.27, 8.77], [3.87, 1.18, 8.85], [1.94, 3.7, 9.18], [1.94, 6.91, 9.59], [3.87, 11.75, 9.86], [3.87, 14.88, 10.35], [1.94, 17.47, 10.41], [1.93, 9.4, 10.71], [1.94, 15.39, 10.76], [3.87, 3.14, 10.88], [3.87, 9.87, 10.8], [3.88, 0.86, 10.95], [1.94, 3.56, 11.31], [3.88, 12.82, 11.45], [1.94, 1.24, 11.42], [1.94, 7.46, 11.48], [1.94, 13.48, 11.59], [1.94, 5.39, 11.82], [3.87, 7.99, 11.91], [3.87, 11.14, 12.42], [1.94, 15.96, 12.69], [3.87, 0.64, 13.19], [1.94, 3.23, 13.31], [3.87, 13.62, 13.52], [1.94, 1.21, 13.57], [1.94, 7.35, 13.68], [1.94, 14.2, 13.73], [1.94, 5.1, 13.83], [3.87, 7.77, 14.13], [1.94, 17.16, 14.23], [3.87, 5.52, 14.28], [3.87, 11.67, 14.39], [3.87, 17.73, 14.44], [3.87, 9.65, 14.65], [1.94, 12.23, 14.77], [1.94, 15.4, 15.26], [1.94, 1.73, 15.54], [1.94, 4.9, 16.04], [3.87, 7.48, 16.15], [1.94, 17.88, 16.36], [3.87, 5.46, 16.42], [3.87, 11.61, 16.53], [3.87, 18.45, 16.58], [3.87, 9.36, 16.68], [1.94, 12.03, 16.98], [1.94, 2.93, 17.07], [1.94, 9.78, 17.12], [1.94, 15.92, 17.24], [3.87, 3.51, 17.29], [1.94, 13.9, 17.5], [3.87, 16.49, 17.61], [1.94, 1.17, 18.11], [3.87, 5.99, 18.39], [3.87, 9.15, 18.89], [1.94, 11.74, 19.0], [1.94, 3.66, 19.21], [1.94, 9.72, 19.26], [1.94, 15.87, 19.38], [3.87, 4.23, 19.42], [1.94, 13.62, 19.52], [3.87, 16.28, 19.82], [3.87, 7.19, 19.92], [3.87, 14.03, 19.97], [1.94, 1.7, 20.08], [1.94, 7.76, 20.13], [3.87, 18.16, 20.35], [3.87, 2.27, 20.46], [3.87, 5.43, 20.96], [1.94, 10.25, 21.23], [1.94, 13.41, 21.73], [3.87, 16.0, 21.85], [3.87, 7.91, 22.06], [3.87, 13.97, 22.11], [1.94, 1.64, 22.22], [1.94, 8.49, 22.27], [3.87, 17.87, 22.37], [3.87, 2.06, 22.67], [1.94, 11.45, 22.77], [1.94, 18.29, 22.82], [3.87, 5.96, 22.93], [3.87, 12.02, 22.98], [3.87, 3.94, 23.19], [1.94, 6.52, 23.3], [1.94, 9.69, 23.8], [3.88, 14.5, 24.07], [3.87, 17.68, 24.56], [3.88, 1.78, 24.68], [1.94, 12.17, 24.9], [1.94, 18.23, 24.92], [3.87, 5.9, 25.1], [3.87, 12.74, 25.11], [3.87, 3.65, 25.19], [1.94, 6.32, 25.59], [3.87, 15.71, 25.59], [1.94, 4.02, 25.7], [1.94, 10.24, 25.79], [1.94, 16.3, 25.8], [1.94, 8.18, 26.1], [3.88, 10.81, 26.21], [3.87, 13.95, 26.62], [3.86, 0.32, 26.88], [3.87, 3.41, 27.38], [1.94, 5.99, 27.63], [3.87, 16.45, 27.69], [1.94, 4.01, 27.75], [1.94, 10.13, 27.87], [1.94, 16.98, 27.92], [1.94, 7.97, 28.13], [3.88, 10.58, 28.45], [3.87, 1.49, 28.35], [3.88, 8.31, 28.71], [3.87, 14.43, 28.57], [1.93, 2.12, 28.82], [3.88, 12.46, 28.88], [1.94, 14.99, 28.93], [1.96, 18.24, 29.41], [1.94, 12.51, 40.96], [3.88, 12.51, 38.93], [1.94, 12.51, 36.92], [3.88, 12.48, 34.86], [1.94, 12.5, 32.75], [3.87, 12.46, 30.79], [3.88, 14.56, 40.96], [1.94, 14.56, 38.93], [3.88, 14.56, 36.92], [1.94, 14.54, 34.93], [3.87, 14.5, 32.96], [1.94, 14.67, 30.87], [1.94, 0.19, 40.96], [3.88, 0.19, 38.93], [1.94, 0.19, 36.92], [3.88, 0.22, 34.92], [1.93, 0.25, 32.96], [3.87, 0.14, 31.18], [1.94, 16.62, 40.96], [3.88, 16.62, 38.93], [1.94, 16.62, 36.92], [3.88, 16.62, 34.95], [1.94, 16.56, 33.02], [3.88, 16.55, 31.22], [1.94, 4.3, 40.96], [3.88, 4.3, 38.93], [1.94, 4.3, 36.92], [3.88, 4.32, 34.87], [1.94, 4.34, 32.81], [3.88, 4.41, 30.77], [3.88, 2.24, 40.96], [1.94, 2.24, 38.93], [3.88, 2.24, 36.92], [1.94, 2.3, 34.85], [3.88, 2.33, 32.76], [1.95, 2.4, 30.75], [1.94, 8.4, 40.96], [3.88, 8.4, 38.93], [1.94, 8.4, 36.92], [3.88, 8.4, 34.85], [1.94, 8.41, 32.79], [3.88, 8.39, 30.65], [3.88, 6.35, 40.96], [1.94, 6.35, 38.93], [3.88, 6.35, 36.92], [1.94, 6.36, 34.86], [3.88, 6.41, 32.77], [1.94, 6.36, 30.79], [3.88, 10.46, 40.96], [1.94, 10.46, 38.93], [3.88, 10.46, 36.92], [1.94, 10.44, 34.89], [3.87, 10.45, 32.88], [1.94, 10.41, 30.89]], "largest_force_eV_per_A": 0.029}, "notes_on_the_results": {"known_limit": "Against measurements of liquid metals on crystals with a gap, this method's works of separation did worse than predicting no change. They are those of ideal, clean faces, and can be many times the measured ones, above all on diamond, SiC and nitrides. Our DFT code often warns that a k-mesh, which is shifted off Γ, lacks the crystal's symmetry. For 107 bulk crystals with that warning, the HSE06 gaps were within 0.1 eV of VASP's. Its effect on the slabs is untested. ", "warnings": ["Ta₃N₅'s bare levels, and so the dipole, are those of its partly filled plane, and may be far from a real surface's. So may the line-up, where the crystals hardly bond.", "The Fermi level has reached r²SCAN's own conduction band, whose carriers hold it back, so the barriers are less sure. The edges are read just behind the relaxed atoms."]}, "run_times": ["structure search with the learned potential PET-MAD and D3 (182 atoms): 278 s on 16 vCPUs (AMD EPYC).", "r²SCAN+rVV10 potentials and edges of a bulk crystal in our DFT code (16 atoms): 6 s on 16 vCPUs (AMD EPYC).", "HSE06 band edges of a bulk crystal in our DFT code (16 atoms): 13 s on 16 vCPUs (AMD EPYC).", "r²SCAN+rVV10 relaxation of a slab in our DFT code, 3 runs (54 to 182 atoms): 51 to 988 s each on 16 vCPUs (AMD EPYC, Intel Xeon).", "r²SCAN+rVV10 single point of a slab in our DFT code, 3 runs (54 to 182 atoms): 23 to 249 s each on 16 vCPUs (AMD EPYC)."]}